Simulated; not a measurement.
{"series": "The (100) films of IrAl (CsCl type) with both faces ending in Al", "what_changes": "the thickness", "about": "These values are gathered from the members' own records, and the series may have further members that aren't given here. A pair of members is compared in the methods that have both. The methods disagree on it if two put it in opposite orders, each by more than any stated margin, and it's otherwise too close to tell if one is within that margin. Signs are counted likewise. A percentage is null where the mean size is within the margin. Agreement between methods doesn't show that they're right.", "quantities": [{"quantity": "the ballistic conductance per area along [010], in 1/(fΩ m²)", "methods_and_checks": [{"for": ["0.45 nm, of Al2Ir", "0.75 nm, of Al3Ir2", "1.05 nm, of Al4Ir3"], "about": "Plane-wave DFT in VASP, for perfect, free-standing cuts through the crystal, relaxed in r²SCAN in their shortest repeat, and scaled to each other method's lattice. PBEsol+SOC has spin–orbit coupling. Sizes are nominal. The ballistic conductance counts the open channels at 300 K, and isn't a resistivity. It hasn't been checked against measurements."}, {"for": ["1.95 nm, of Al7Ir6", "3.14 nm, of Al11Ir10"], "about": "Plane-wave DFT in VASP, for perfect, free-standing cuts through the crystal, relaxed in r²SCAN in their shortest repeat, and scaled to each other method's lattice. Sizes are nominal. The ballistic conductance counts the open channels at 300 K, and isn't a resistivity. It hasn't been checked against measurements."}], "members": [{"member": "0.45 nm, of Al2Ir", "r²SCAN": 1.04, "PBEsol": 1.05, "RPBE": 1.05, "PBEsol+SOC": 0.951}, {"member": "0.75 nm, of Al3Ir2", "note": "It has moments in r²SCAN, unlike the bulk in these runs. r²SCAN tends to overestimate a metal's moments, so they may be too large or spurious. PBEsol's state has some spin, which PBEsol+SOC leaves out, so their difference needn't have the size, or even the sign, of spin–orbit coupling's own effect.", "r²SCAN": 0.434, "PBEsol": 0.576, "RPBE": 0.52, "PBEsol+SOC": 0.7}, {"member": "1.05 nm, of Al4Ir3", "note": "It has moments in r²SCAN, unlike the bulk in these runs. r²SCAN tends to overestimate a metal's moments, so they may be too large or spurious. PBEsol's state has some spin, which PBEsol+SOC leaves out, so their difference needn't have the size, or even the sign, of spin–orbit coupling's own effect.", "r²SCAN": 0.442, "PBEsol": 0.618, "RPBE": 0.531, "PBEsol+SOC": 0.613}, {"member": "1.95 nm, of Al7Ir6", "note": "The density hadn't fully settled in the relaxation's last step, so the structure and the moments that are listed with it are less sure. It has moments in r²SCAN, unlike the bulk in these runs. r²SCAN tends to overestimate a metal's moments, so they may be too large or spurious.", "r²SCAN": 0.34, "PBEsol": 0.434, "RPBE": 0.409}, {"member": "3.14 nm, of Al11Ir10", "note": "It has moments in r²SCAN, unlike the bulk in these runs. r²SCAN tends to overestimate a metal's moments, so they may be too large or spurious.", "r²SCAN": 0.331, "PBEsol": 0.401, "RPBE": 0.389}], "agreement": {"margin": 0.01, "all methods": {"on_each_member's_sign": {"agree": 5, "disagree": 0}, "on_each_pair's_order": {"agree": 8, "disagree": 1, "too_close_to_tell": 1}}, "PBEsol against r²SCAN": {"on_each_member's_sign": {"agree": 5, "disagree": 0}, "on_each_pair's_order": {"agree": 8, "disagree": 0, "too_close_to_tell": 2}, "mean_difference": 0.0984, "mean_absolute_difference_as_percent_of_the_mean_size": 19.0, "mean_absolute_difference_in_changes_between_members_as_percent_of_their_mean_size": 26.6}, "RPBE against r²SCAN": {"on_each_member's_sign": {"agree": 5, "disagree": 0}, "on_each_pair's_order": {"agree": 8, "disagree": 0, "too_close_to_tell": 2}, "mean_difference": 0.0624, "mean_absolute_difference_as_percent_of_the_mean_size": 12.1, "mean_absolute_difference_in_changes_between_members_as_percent_of_their_mean_size": 12.2}, "PBEsol+SOC against r²SCAN": {"on_each_member's_sign": {"agree": 3, "disagree": 0}, "on_each_pair's_order": {"agree": 2, "disagree": 0, "too_close_to_tell": 1}, "mean_difference": 0.116, "mean_absolute_difference_as_percent_of_the_mean_size": 27.5, "mean_absolute_difference_in_changes_between_members_as_percent_of_their_mean_size": 58.6}}}, {"quantity": "the ballistic conductance per area along [011], in 1/(fΩ m²)", "methods_and_checks": [{"for": ["0.45 nm, of Al2Ir", "0.75 nm, of Al3Ir2", "1.05 nm, of Al4Ir3"], "about": "Plane-wave DFT in VASP, for perfect, free-standing cuts through the crystal, relaxed in r²SCAN in their shortest repeat, and scaled to each other method's lattice. PBEsol+SOC has spin–orbit coupling. Sizes are nominal. The ballistic conductance counts the open channels at 300 K, and isn't a resistivity. It hasn't been checked against measurements."}, {"for": ["1.95 nm, of Al7Ir6", "3.14 nm, of Al11Ir10"], "about": "Plane-wave DFT in VASP, for perfect, free-standing cuts through the crystal, relaxed in r²SCAN in their shortest repeat, and scaled to each other method's lattice. Sizes are nominal. The ballistic conductance counts the open channels at 300 K, and isn't a resistivity. It hasn't been checked against measurements."}], "members": [{"member": "0.45 nm, of Al2Ir", "r²SCAN": 0.921, "PBEsol": 0.954, "RPBE": 0.97, "PBEsol+SOC": 0.806}, {"member": "0.75 nm, of Al3Ir2", "note": "It has moments in r²SCAN, unlike the bulk in these runs. r²SCAN tends to overestimate a metal's moments, so they may be too large or spurious. PBEsol's state has some spin, which PBEsol+SOC leaves out, so their difference needn't have the size, or even the sign, of spin–orbit coupling's own effect.", "r²SCAN": 0.413, "PBEsol": 0.519, "RPBE": 0.482, "PBEsol+SOC": 0.644}, {"member": "1.05 nm, of Al4Ir3", "note": "It has moments in r²SCAN, unlike the bulk in these runs. r²SCAN tends to overestimate a metal's moments, so they may be too large or spurious. PBEsol's state has some spin, which PBEsol+SOC leaves out, so their difference needn't have the size, or even the sign, of spin–orbit coupling's own effect.", "r²SCAN": 0.401, "PBEsol": 0.546, "RPBE": 0.474, "PBEsol+SOC": 0.583}, {"member": "1.95 nm, of Al7Ir6", "note": "The density hadn't fully settled in the relaxation's last step, so the structure and the moments that are listed with it are less sure. It has moments in r²SCAN, unlike the bulk in these runs. r²SCAN tends to overestimate a metal's moments, so they may be too large or spurious.", "r²SCAN": 0.326, "PBEsol": 0.411, "RPBE": 0.389}, {"member": "3.14 nm, of Al11Ir10", "note": "It has moments in r²SCAN, unlike the bulk in these runs. r²SCAN tends to overestimate a metal's moments, so they may be too large or spurious.", "r²SCAN": 0.314, "PBEsol": 0.373, "RPBE": 0.362}], "agreement": {"margin": 0.009, "all methods": {"on_each_member's_sign": {"agree": 5, "disagree": 0}, "on_each_pair's_order": {"agree": 9, "disagree": 1}}, "PBEsol against r²SCAN": {"on_each_member's_sign": {"agree": 5, "disagree": 0}, "on_each_pair's_order": {"agree": 9, "disagree": 1}, "mean_difference": 0.0856, "mean_absolute_difference_as_percent_of_the_mean_size": 18.0, "mean_absolute_difference_in_changes_between_members_as_percent_of_their_mean_size": 20.8}, "RPBE against r²SCAN": {"on_each_member's_sign": {"agree": 5, "disagree": 0}, "on_each_pair's_order": {"agree": 9, "disagree": 0, "too_close_to_tell": 1}, "mean_difference": 0.0604, "mean_absolute_difference_as_percent_of_the_mean_size": 12.7, "mean_absolute_difference_in_changes_between_members_as_percent_of_their_mean_size": 5.4}, "PBEsol+SOC against r²SCAN": {"on_each_member's_sign": {"agree": 3, "disagree": 0}, "on_each_pair's_order": {"agree": 3, "disagree": 0}, "mean_difference": 0.0993, "mean_absolute_difference_as_percent_of_the_mean_size": 30.4, "mean_absolute_difference_in_changes_between_members_as_percent_of_their_mean_size": 66.5}}}, {"quantity": "the excess energy over the bulk and any surplus element, for the nominal surface, as a mean of both faces, in J/m²", "methods_and_checks": [{"for": ["0.45 nm, of Al2Ir", "0.75 nm, of Al3Ir2", "1.05 nm, of Al4Ir3"], "about": "Plane-wave DFT in VASP, for perfect, free-standing cuts through the crystal, relaxed in r²SCAN in their shortest repeat, and scaled to each other method's lattice. PBEsol+SOC has spin–orbit coupling. Sizes are nominal. The ballistic conductance counts the open channels at 300 K, and isn't a resistivity. It hasn't been checked against measurements."}, {"for": ["1.95 nm, of Al7Ir6", "3.14 nm, of Al11Ir10"], "about": "Plane-wave DFT in VASP, for perfect, free-standing cuts through the crystal, relaxed in r²SCAN in their shortest repeat, and scaled to each other method's lattice. Sizes are nominal. The ballistic conductance counts the open channels at 300 K, and isn't a resistivity. It hasn't been checked against measurements."}], "members": [{"member": "0.45 nm, of Al2Ir", "r²SCAN": 1.58, "PBEsol": 1.59, "RPBE": 1.34}, {"member": "0.75 nm, of Al3Ir2", "note": "It has moments in r²SCAN, unlike the bulk in these runs. r²SCAN tends to overestimate a metal's moments, so they may be too large or spurious. PBEsol's state has some spin, which PBEsol+SOC leaves out, so their difference needn't have the size, or even the sign, of spin–orbit coupling's own effect.", "r²SCAN": 1.63, "PBEsol": 1.73, "RPBE": 1.46}, {"member": "1.05 nm, of Al4Ir3", "note": "It has moments in r²SCAN, unlike the bulk in these runs. r²SCAN tends to overestimate a metal's moments, so they may be too large or spurious. PBEsol's state has some spin, which PBEsol+SOC leaves out, so their difference needn't have the size, or even the sign, of spin–orbit coupling's own effect.", "r²SCAN": 1.64, "PBEsol": 1.76, "RPBE": 1.49}, {"member": "1.95 nm, of Al7Ir6", "note": "The density hadn't fully settled in the relaxation's last step, so the structure and the moments that are listed with it are less sure. It has moments in r²SCAN, unlike the bulk in these runs. r²SCAN tends to overestimate a metal's moments, so they may be too large or spurious.", "r²SCAN": 1.63, "PBEsol": 1.77, "RPBE": 1.49}, {"member": "3.14 nm, of Al11Ir10", "note": "It has moments in r²SCAN, unlike the bulk in these runs. r²SCAN tends to overestimate a metal's moments, so they may be too large or spurious.", "r²SCAN": 1.64, "PBEsol": 1.77, "RPBE": 1.49}], "agreement": {"margin": 0.03, "all methods": {"on_each_member's_sign": {"agree": 5, "disagree": 0}, "on_each_pair's_order": {"agree": 4, "disagree": 0, "too_close_to_tell": 6}}, "PBEsol against r²SCAN": {"on_each_member's_sign": {"agree": 5, "disagree": 0}, "on_each_pair's_order": {"agree": 4, "disagree": 0, "too_close_to_tell": 6}, "mean_difference": 0.1, "mean_absolute_difference_as_percent_of_the_mean_size": 6.2, "mean_absolute_difference_in_changes_between_members_as_percent_of_their_mean_size": null}, "RPBE against r²SCAN": {"on_each_member's_sign": {"agree": 5, "disagree": 0}, "on_each_pair's_order": {"agree": 4, "disagree": 0, "too_close_to_tell": 6}, "mean_difference": -0.17, "mean_absolute_difference_as_percent_of_the_mean_size": 10.5, "mean_absolute_difference_in_changes_between_members_as_percent_of_their_mean_size": null}}}]}